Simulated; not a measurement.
{"formula": "Cm4SiS3", "space_group": "I4/mmm", "property": "magnetic ground state among collinear orders", "method": {"name": "r²SCAN", "program": "dft", "known_error": "On compounds of Ce, Yb and the actinides in our tests, it told rightly whether a magnet has a net moment or is an antiferromagnet in 29 of 41, and gave moments to 30 of 43 that have no magnetic order."}, "notes": ["The moments are spins alone, and a site's is that within a sphere whose radius is about 0.4 of its atom's shortest bond.", "A label such as Cm1 counts that element's sites, in the structure's order.", "The values with spin–orbit coupling rest on a further run, with no atom moved and the spins started along c. All the others leave it out.", "Nearly all the compounds of Cm from which the hull is built are copies of like elements' compounds, so a missing competing phase is likelier than usual.", "r²SCAN can choose the wrong magnetic order in a metal."], "caution": "Some of these results are doubtful; see the notes after them.", "values": {"magnetic_order": "antiferromagnetic", "kind_of_order_is_decided_in_this_method": true, "net_moment_μB_per_formula_unit": 0.0, "site_moments_μB": {"Cm1": [6.73, -6.73], "Cm2": [6.74, -6.74]}, "with_spin_orbit": {"sizes_of_spin_moments_μB": {"Cm": 6.56}}, "without_it_on_the_same_k_points": {"sizes_of_spin_moments_μB": {"Cm": 6.74}}, "list_of_orders": [{"order": "the ground state's order (spins opposed in half of the Cm1–Cm2 pairs at 4.04 Å, half of the Cm1–Cm1 pairs at 4.04 Å, half of the Cm2–Cm2 pairs at 4.04 Å, all of the other Cm2–Cm2 pairs at 5.71 Å, all of the bridged Cm1–Cm1 pairs at 5.72 Å, all of the bridged Cm2–Cm2 pairs at 5.72 Å and all of the Cm1–Cm1 pairs at 5.74 Å)", "energy_meV_per_magnetic_atom": -51}, {"order": "spins opposed in half of the Cm1–Cm2 pairs at 4.04 Å, half of the Cm1–Cm1 pairs at 4.04 Å, half of the Cm2–Cm2 pairs at 4.04 Å, all of the other Cm2–Cm2 pairs at 5.71 Å, all of the bridged Cm1–Cm1 pairs at 5.72 Å, all of the bridged Cm2–Cm2 pairs at 5.72 Å and none of the Cm1–Cm1 pairs at 5.74 Å", "energy_meV_per_magnetic_atom": -49}, {"order": "spins opposed in half of the Cm1–Cm2 pairs at 4.04 Å, half of the Cm1–Cm1 pairs at 4.04 Å, half of the Cm2–Cm2 pairs at 4.04 Å, none of the other Cm2–Cm2 pairs at 5.71 Å, all of the bridged Cm1–Cm1 pairs at 5.72 Å, all of the bridged Cm2–Cm2 pairs at 5.72 Å and all of the Cm1–Cm1 pairs at 5.74 Å", "energy_meV_per_magnetic_atom": -49}, {"order": "parallel spins", "energy_meV_per_magnetic_atom": 0}]}, "structure": {"cell": {"a": 5.717, "c": 11.474}, "sites": [["Cm", "4c", 0, 0.5, 0], ["Cm", "4e", 0, 0, 0.2486], ["Si", "2a", 0, 0, 0], ["S", "2b", 0, 0, 0.5], ["S", "4d", 0, 0.5, 0.25]], "relaxed_in": "r²SCAN", "starting_structure": "a guess, made by putting other elements into another crystal's structure, with its cell estimated from like compounds, by learned potentials and a fit to DFT's volumes"}, "ground_state": {"method": "r²SCAN", "program": "dft", "energy_above_hull_meV_per_atom": 0}, "notes_on_the_results": {"notes": ["By their coarse meshes of k-points, the list's energies can be several meV off.", "Spins are opposed in half of the Cm1–Cm2 pairs at 4.04 Å and in half of the Cm1–Cm1 pairs at 4.04 Å. The pairs that S bridges at over 140° are Cm–S–Cm at 5.72 to 5.77 Å (179 to 180°), all opposed.", "This is the lowest state found from 13 collinear starts. The list's distances and energies, per Cm, are from rougher runs with fewer k-points, on the structure relaxed from parallel spins. With the two compared states relaxed and with the full k-points, this state lies 51 meV per Cm below parallel spins. The list leaves out further states, from −47 up.", "In its magnetic order, a distortion strains the crystal by up to 0.6%, which is averaged out in the structure that is given."]}}